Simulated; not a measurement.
{"material": "P2₁3 RhSi(110) on P-4m2 AlGaAs₂(112) [zincblende (110)]", "family": "metals on semiconductors and insulators", "design": {"substrate": "AlGaAs2", "film": "RhSi", "fit": 1}, "method": "One abrupt interface between two stoichiometric slabs in vacuum, at 0 K, with the film strained to the substrate. Indices are on the axes of each space group's standard setting. Each crystal was relaxed beforehand in r²SCAN+rVV10 in VASP. The learned potential PET-MAD ranked its faces and endings, and with D3 chose the arrangement, and but for magnetic metals and some other magnets set the film's thinning and inner displacements and each slab's far face, which DFT holds as they are. r²SCAN+rVV10 in our DFT code (PAW, 480 eV, dipole correction) relaxed up to 6 Å on each side of the interface, and the same atoms of each slab alone, for up to three pairs of endings. The values are those of the pair with the highest work of separation less the cost of its two cuts, which is the potential's less what the bare slabs gain in DFT. Band edges are those of the unstrained bulk crystals in HSE06, plus any spin–orbit shift from r²SCAN in VASP, lined up by the atoms' potentials in each slab's middle, and followed to the interface along any field there.", "check_against_measurements": {"summary": "The barriers were compared with published measurements on 249 pairs, whatever face was measured and with a pair's two barriers related by its measured gap, and were 0.45 eV off for electrons and 0.53 for holes (root mean square), with the largest misses on wide gaps. Their differences between two substrates under one metal beat predicting none, though for electrons only narrowly without the gaps of over 5 eV, but those between two metals on one substrate didn't: they were 0.44 eV off against 0.38, though 70% of those measured at 0.2 eV or more had the right sign. The works were compared with those of 62 pairs, mostly from liquid drops on ceramics or glass and then raised by 28% (the median by which the solid metals' calculated surface energies exceed their liquids' measured surface tensions), and were 0.76 J/m² too high on average, most of all on nitrides, SiC and diamond, and their differences were worse than predicting none (1.04 against 0.54 J/m²). The dipole is unchecked. Where two metals' barriers were calculated to differ by 0.65 eV or more, the measured difference was typically a third of that, so a ranking of metals is the calculation's, and may not hold in real contacts. The 25 electron barriers that were calculated at 0.6 eV or less, with 1.5 eV or more for holes, were 0.5 eV too low on average. About a fifth of the library was added after this comparison: most of its magnets, ordered alloys and semimetals, every crystal of over 24 atoms, and those with Pr, Nd or a noble gas. Eleven electron barriers with those metals, seven of them Cr's, were then 0.77 eV off, or 0.43 without Cr on BN, which was 2.2 eV too low. Three more were stopped unfinished.", "properties": {"electron barrier": {"bar": "missed, with an error in a change of substrate of 0.63 eV, against a bar of 0.40 and 1.31 for predicting no change", "least_change_taken_as_resolved": "0.65 eV"}, "hole barrier": {"bar": "missed, with an error in a change of substrate of 0.80 eV, against a bar of 0.40 and 1.71 for predicting no change", "least_change_taken_as_resolved": "0.8 eV"}}, "failed": {"a barrier's change between two metals on one substrate": "an error of 0.44 eV, against a bar of 0.40 and 0.38 for predicting no change", "work of separation": "an error in a change of 1.04 J/m², against a bar of 0.45 and 0.54 for predicting no change"}}, "known_limit": "Against measurements of liquid metals on crystals with a gap, this method's works of separation did worse than predicting no change. They are those of ideal, clean faces, and can be many times the measured ones, above all on diamond, SiC and nitrides.", "warnings": ["AlGaAs₂ is a small ordered cell, which stands for a crystal whose mixed atoms are usually disordered. Its gap and band edges may differ from a random one's by a few tenths of an eV.", "Nothing tests how far the two crystals would react in time, or whether this interface could be grown. Other faces, endings or oxygen contents can give very different values."], "substrate": {"formula": "AlGaAs2", "space_group": "P-4m2", "lattice_lengths_A": [3.996, 3.996, 5.672], "face": "(112)", "cells_in_the_ending": 1, "outer_planes_before_relaxing": "AlGaAs₂, AlGaAs₂ at 2.0 Å", "on_the_relaxed_bare_face": "each element's outermost atom lies at a depth of 0.0 Å for As, 0.7 Å for Ga and 0.7 Å for Al", "hse06_gap_eV": 1.75, "r2scan_rvv10_gap_without_spin_orbit_coupling_eV": 1.46, "spin_orbit_coupling_included": true, "bare_ionisation_energy_eV": 5.47, "bare_electron_affinity_eV": 3.72}, "film": {"formula": "RhSi", "space_group": "P2_13", "lattice_lengths_A": [4.678, 4.678, 4.678], "face": "(110)", "cells_in_the_ending": 1, "outer_planes_before_relaxing": "Si, RhSi at 0.6 Å, Rh at 1.2 Å, Rh at 1.6 Å", "on_the_relaxed_bare_face": "each element's outermost atom lies at a depth of 0.0 Å for Si and 0.6 Å for Rh", "note": "The lattice lengths are the unstrained crystal's, and the bare levels the strained film's.", "bare_work_function_eV": 5.1}, "fit": "3 cells of RhSi(110) on 2 of AlGaAs₂(112), with [1-11] along [11-1], in 90.5 Å² and 184 atoms; the film is strained by −1.2% and −1.4% in the plane and +1.4% along its normal", "values": {"electron_barrier_eV": 0.94, "hole_barrier_eV": 0.81, "work_of_separation_J_per_m2": 1.31, "shortest_distance_across_A": 2.35, "interface_dipole_eV": 0.45}, "standard_errors": {}, "definitions": {"electron_barrier_eV": "The substrate's conduction edge less the Fermi level.", "hole_barrier_eV": "The Fermi level less the substrate's valence edge.", "work_of_separation_J_per_m2": "The energy to part the interface into two relaxed slabs, with the film still strained.", "shortest_distance_across_A": "The shortest distance between an atom of the substrate and one of the film.", "interface_dipole_eV": "How far joining raises the film's levels against the substrate's, from where a common vacuum level puts them."}, "search": ["the learned potential PET-MAD, with D3's dispersion, relaxed 32 placings, and has a work of separation of 1.39 J/m² for this one", "AlGaAs₂ ends, before relaxing and in one cell of its face, in AlGaAs₂, AlGaAs₂ at 2.0 Å", "RhSi ends, before relaxing and in one cell of its face, in Si, RhSi at 0.6 Å, Rh at 1.2 Å, Rh at 1.6 Å", "AlGaAs₂'s indices are on its ordered cell's axes, and its (112) is the (110) face of its parent zincblende", "RhSi is chiral, and the search may have laid it in either hand"], "other_endings": [], "bonding": "shortest distance across 2.35 Å (Si–As, the film's atom first); contacts within 1.17 times their covalent radii and 0.7 Å of both atoms' shortest: Si–As 3.3 per nm² at 2.35–2.39 Å, Si–Al 1.1 per nm² at 2.40 Å, Rh–Ga 1.1 per nm² at 2.49 Å, Si–Ga 2.2 per nm² at 2.51–2.54 Å, Rh–Al 3.3 per nm² at 2.57–3.07 Å, Rh–As 3.3 per nm² at 2.61–2.72 Å", "structure": {"cell_A": [[0.0, 8.007, 0.0], [-11.302, 0.0, 0.0], [0.0, 0.0, 48.0]], "symbols": "As Ga Al As As Ga Al As As Ga Al As As Ga Al As As Ga Al As As Ga Al As As Ga Al As As Ga Al As As Ga Al As As Ga Al As As Ga Al As As Ga Al As As Ga Al As As Ga Al As As Ga Al As As Ga Al As As Ga Al As As Ga Al As As Ga Al As As Ga Al As As Ga Al As As Ga Al As Si Rh Si Rh Rh Rh Si Si Si Rh Si Rh Rh Rh Si Si Si Rh Si Rh Rh Rh Si Si Si Rh Si Rh Rh Rh Si Si Si Rh Si Rh Rh Rh Si Si Si Rh Si Rh Rh Rh Si Si Si Rh Si Rh Rh Rh Si Si Si Rh Si Rh Rh Rh Si Si Si Rh Si Rh Rh Rh Si Si Si Rh Si Rh Rh Rh Si Si Si Rh Si Rh Rh Rh Si Si Si Rh Si Rh Rh Rh Si Si", "substrate_atoms": 88, "positions_from_the_learned_potential_A": [[-1.61, 1.96, 6.72], [-6.07, 3.95, 7.4], [-6.07, 7.97, 7.39], [-1.58, 5.96, 6.73], [-4.23, 7.96, 8.96], [-2.81, 1.95, 8.88], [-2.81, 5.96, 8.85], [-4.23, 3.96, 8.98], [-1.45, 5.95, 10.92], [-5.67, 7.95, 10.97], [-5.66, 3.96, 10.97], [-1.43, 1.96, 10.94], [-4.24, 3.95, 12.95], [-2.83, 5.95, 12.95], [-2.83, 1.95, 12.95], [-4.24, 7.96, 12.95], [-1.41, 1.96, 14.95], [-5.65, 3.96, 14.95], [-5.65, 7.96, 14.95], [-1.41, 5.96, 14.96], [-4.24, 7.97, 16.95], [-2.83, 1.96, 16.96], [-2.83, 5.97, 16.96], [-4.24, 3.97, 16.96], [-1.41, 5.97, 18.96], [-5.65, 7.98, 18.96], [-5.65, 3.97, 18.96], [-1.41, 1.97, 18.96], [-4.24, 3.98, 20.96], [-2.83, 5.98, 20.96], [-2.83, 1.98, 20.96], [-4.24, 7.99, 20.96], [-1.43, 1.99, 22.97], [-5.65, 3.95, 22.93], [-5.67, 8.0, 22.95], [-1.38, 5.97, 22.93], [-4.21, 7.95, 24.94], [-2.9, 1.97, 24.93], [-2.8, 5.96, 24.89], [-4.25, 4.01, 24.93], [-1.31, 6.0, 26.8], [-5.67, 0.02, 26.84], [-5.77, 4.0, 26.84], [-1.43, 2.12, 26.89], [-7.26, 1.96, 6.72], [-0.42, 3.95, 7.4], [-0.42, 7.97, 7.39], [-7.23, 5.96, 6.73], [-9.88, 7.96, 8.96], [-8.46, 1.95, 8.88], [-8.46, 5.96, 8.85], [-9.88, 3.96, 8.98], [-7.1, 5.95, 10.92], [-0.02, 7.95, 10.97], [-0.01, 3.96, 10.97], [-7.08, 1.96, 10.94], [-9.89, 3.95, 12.95], [-8.48, 5.95, 12.95], [-8.48, 1.95, 12.95], [-9.89, 7.96, 12.95], [-7.06, 1.96, 14.95], [-11.3, 3.96, 14.95], [0.0, 7.96, 14.95], [-7.06, 5.96, 14.96], [-9.89, 7.97, 16.95], [-8.48, 1.96, 16.96], [-8.48, 5.97, 16.96], [-9.89, 3.97, 16.96], [-7.06, 5.97, 18.96], [0.0, 7.98, 18.96], [-11.3, 3.97, 18.96], [-7.06, 1.97, 18.96], [-9.89, 3.98, 20.96], [-8.48, 5.98, 20.96], [-8.48, 1.98, 20.96], [-9.89, 7.99, 20.96], [-7.09, 1.98, 23.01], [-11.27, 3.96, 23.01], [-0.03, 8.0, 22.92], [-7.03, 5.97, 22.92], [-9.84, 8.0, 24.85], [-8.48, 2.01, 25.07], [-8.59, 5.93, 24.76], [-9.93, 3.96, 25.1], [-7.12, 6.05, 26.69], [-10.85, 7.72, 27.0], [-11.23, 4.01, 27.28], [-7.1, 1.99, 27.14], [-7.27, 3.74, 41.28], [-1.98, 7.26, 40.75], [-4.21, 6.39, 40.7], [-6.36, 7.27, 40.07], [-5.51, 4.59, 39.87], [-3.96, 0.35, 39.04], [-7.75, 5.5, 39.31], [-2.46, 6.45, 38.52], [-5.31, 6.42, 38.1], [-3.83, 4.6, 37.47], [-6.13, 3.77, 37.47], [-8.36, 4.6, 36.8], [-3.66, 7.26, 36.43], [-5.91, 5.64, 35.81], [-5.9, 0.12, 35.81], [-4.38, 3.78, 35.21], [-7.21, 3.78, 34.76], [-1.93, 7.28, 34.15], [-4.26, 6.44, 34.15], [-6.47, 7.29, 33.49], [-5.54, 4.61, 33.16], [-4.02, 0.32, 32.53], [-7.78, 5.46, 32.46], [-2.49, 6.46, 31.89], [-5.32, 6.42, 31.42], [-3.86, 4.57, 30.9], [-6.19, 3.76, 30.63], [-8.37, 4.63, 30.15], [-3.59, 7.18, 29.91], [-5.9, 5.7, 29.13], [-5.76, 0.13, 29.32], [-4.28, 3.78, 28.72], [-11.04, 6.41, 41.28], [-5.75, 1.92, 40.75], [-7.98, 1.05, 40.7], [-10.12, 1.94, 40.07], [-9.28, 7.25, 39.87], [-7.73, 3.02, 39.04], [-0.21, 0.16, 39.31], [-6.22, 1.11, 38.52], [-9.08, 1.08, 38.1], [-7.6, 7.27, 37.47], [-9.89, 6.44, 37.47], [-0.82, 7.27, 36.8], [-7.42, 1.92, 36.43], [-9.67, 0.3, 35.81], [-9.67, 2.79, 35.81], [-8.15, 6.45, 35.21], [-10.97, 6.45, 34.76], [-5.7, 1.94, 34.15], [-8.03, 1.1, 34.15], [-10.22, 1.93, 33.52], [-9.3, 7.26, 33.13], [-7.77, 2.98, 32.44], [-0.24, 0.11, 32.53], [-6.25, 1.15, 31.85], [-9.04, 1.13, 31.43], [-7.59, 7.29, 30.83], [-9.96, 6.43, 30.76], [-0.84, 7.26, 30.24], [-7.42, 1.91, 29.71], [-9.75, 0.33, 29.15], [-9.65, 2.79, 29.18], [-8.37, 6.45, 28.68], [-3.5, 1.07, 41.28], [-9.52, 4.59, 40.75], [-0.44, 3.72, 40.7], [-2.59, 4.6, 40.07], [-1.74, 1.92, 39.87], [-0.2, 5.68, 39.04], [-3.98, 2.83, 39.31], [-9.99, 3.78, 38.52], [-1.55, 3.75, 38.1], [-0.06, 1.93, 37.47], [-2.36, 1.11, 37.47], [-4.59, 1.93, 36.8], [-11.19, 4.59, 36.43], [-2.14, 2.97, 35.81], [-2.13, 5.46, 35.81], [-0.61, 1.11, 35.21], [-3.44, 1.11, 34.76], [-9.46, 4.61, 34.15], [-0.49, 3.77, 34.15], [-2.71, 4.61, 33.52], [-1.76, 1.94, 33.16], [-0.24, 5.63, 32.5], [-4.03, 2.79, 32.52], [-10.0, 3.8, 31.87], [-1.53, 3.78, 31.46], [-0.03, 1.92, 30.93], [-2.42, 1.1, 30.79], [-4.57, 1.92, 30.21], [-11.13, 4.54, 29.82], [-2.12, 3.1, 29.22], [-2.02, 5.54, 29.02], [-0.72, 1.08, 28.83]], "relaxed_positions_A": [[-1.61, 1.96, 6.72], [-6.07, 3.95, 7.4], [-6.07, 7.97, 7.39], [-1.58, 5.96, 6.73], [-4.23, 7.96, 8.96], [-2.81, 1.95, 8.88], [-2.81, 5.96, 8.85], [-4.23, 3.96, 8.98], [-1.45, 5.95, 10.92], [-5.67, 7.95, 10.97], [-5.66, 3.96, 10.97], [-1.43, 1.96, 10.94], [-4.24, 3.95, 12.95], [-2.83, 5.95, 12.95], [-2.83, 1.95, 12.95], [-4.24, 7.96, 12.95], [-1.41, 1.96, 14.95], [-5.65, 3.96, 14.95], [-5.65, 7.96, 14.95], [-1.41, 5.96, 14.96], [-4.24, 7.97, 16.95], [-2.83, 1.96, 16.96], [-2.83, 5.97, 16.96], [-4.24, 3.97, 16.96], [-1.41, 5.97, 18.96], [-5.65, 7.98, 18.96], [-5.65, 3.97, 18.96], [-1.41, 1.97, 18.96], [-4.24, 3.98, 20.96], [-2.83, 5.98, 20.96], [-2.83, 1.98, 20.96], [-4.24, 7.99, 20.96], [-1.44, 1.99, 22.98], [-5.66, 3.96, 22.93], [-5.67, 8.01, 22.96], [-1.39, 5.97, 22.93], [-4.23, 7.95, 24.96], [-2.91, 1.98, 24.95], [-2.81, 5.96, 24.89], [-4.27, 4.01, 24.93], [-1.32, 6.03, 26.79], [-5.69, 0.01, 26.89], [-5.75, 3.99, 26.88], [-1.39, 2.1, 26.86], [-7.26, 1.96, 6.72], [-0.42, 3.95, 7.4], [-0.42, 7.97, 7.39], [-7.23, 5.96, 6.73], [-9.88, 7.96, 8.96], [-8.46, 1.95, 8.88], [-8.46, 5.96, 8.85], [-9.88, 3.96, 8.98], [-7.1, 5.95, 10.92], [-0.02, 7.95, 10.97], [-0.01, 3.96, 10.97], [-7.08, 1.96, 10.94], [-9.89, 3.95, 12.95], [-8.48, 5.95, 12.95], [-8.48, 1.95, 12.95], [-9.89, 7.96, 12.95], [-7.06, 1.96, 14.95], [-11.3, 3.96, 14.95], [0.0, 7.96, 14.95], [-7.06, 5.96, 14.96], [-9.89, 7.97, 16.95], [-8.48, 1.96, 16.96], [-8.48, 5.97, 16.96], [-9.89, 3.97, 16.96], [-7.06, 5.97, 18.96], [0.0, 7.98, 18.96], [-11.3, 3.97, 18.96], [-7.06, 1.97, 18.96], [-9.89, 3.98, 20.96], [-8.48, 5.98, 20.96], [-8.48, 1.98, 20.96], [-9.89, 7.99, 20.96], [-7.09, 1.99, 23.01], [-11.28, 3.96, 23.01], [-0.04, 8.0, 22.93], [-7.04, 5.98, 22.91], [-9.85, 8.02, 24.85], [-8.46, 2.02, 25.08], [-8.59, 5.94, 24.77], [-9.94, 3.96, 25.09], [-7.14, 6.04, 26.72], [-10.88, 7.78, 27.02], [-11.26, 4.04, 27.27], [-7.11, 2.0, 27.16], [-7.25, 3.73, 41.33], [-1.96, 7.25, 40.8], [-4.18, 6.38, 40.75], [-6.33, 7.27, 40.12], [-5.48, 4.58, 39.92], [-3.94, 0.34, 39.09], [-7.72, 5.49, 39.36], [-2.43, 6.44, 38.57], [-5.29, 6.41, 38.15], [-3.8, 4.59, 37.52], [-6.1, 3.77, 37.52], [-8.33, 4.59, 36.85], [-3.63, 7.25, 36.48], [-5.88, 5.63, 35.87], [-5.88, 0.12, 35.86], [-4.35, 3.78, 35.26], [-7.18, 3.77, 34.81], [-1.9, 7.27, 34.2], [-4.24, 6.43, 34.2], [-6.45, 7.28, 33.52], [-5.52, 4.6, 33.17], [-4.01, 0.31, 32.56], [-7.75, 5.46, 32.49], [-2.46, 6.45, 31.94], [-5.32, 6.41, 31.43], [-3.81, 4.57, 30.92], [-6.16, 3.8, 30.67], [-8.35, 4.64, 30.17], [-3.58, 7.18, 29.95], [-5.88, 5.69, 29.1], [-5.72, 0.12, 29.39], [-4.25, 3.77, 28.74], [-11.01, 6.4, 41.33], [-5.72, 1.91, 40.8], [-7.95, 1.05, 40.75], [-10.1, 1.93, 40.12], [-9.25, 7.25, 39.92], [-7.71, 3.01, 39.09], [-0.19, 0.15, 39.36], [-6.2, 1.1, 38.57], [-9.05, 1.08, 38.15], [-7.57, 7.26, 37.52], [-9.87, 6.44, 37.52], [-0.8, 7.26, 36.85], [-7.4, 1.91, 36.48], [-9.65, 0.3, 35.87], [-9.64, 2.78, 35.86], [-8.12, 6.44, 35.26], [-10.95, 6.44, 34.81], [-5.67, 1.93, 34.2], [-8.0, 1.1, 34.2], [-10.2, 1.93, 33.57], [-9.26, 7.25, 33.17], [-7.75, 2.98, 32.47], [-0.2, 0.11, 32.58], [-6.24, 1.14, 31.88], [-9.03, 1.11, 31.47], [-7.58, 7.28, 30.83], [-9.94, 6.42, 30.8], [-0.83, 7.25, 30.29], [-7.36, 1.91, 29.76], [-9.78, 0.35, 29.17], [-9.59, 2.78, 29.26], [-8.37, 6.48, 28.69], [-3.48, 1.06, 41.33], [-9.49, 4.58, 40.8], [-0.42, 3.72, 40.75], [-2.56, 4.6, 40.12], [-1.71, 1.91, 39.92], [-0.17, 5.68, 39.09], [-3.95, 2.82, 39.36], [-9.97, 3.77, 38.57], [-1.52, 3.74, 38.15], [-0.04, 1.92, 37.52], [-2.33, 1.1, 37.52], [-4.57, 1.93, 36.85], [-11.16, 4.58, 36.48], [-2.11, 2.97, 35.87], [-2.11, 5.45, 35.86], [-0.59, 1.11, 35.26], [-3.41, 1.1, 34.81], [-9.44, 4.6, 34.2], [-0.47, 3.76, 34.2], [-2.68, 4.6, 33.57], [-1.74, 1.92, 33.19], [-0.21, 5.62, 32.52], [-3.99, 2.79, 32.56], [-9.98, 3.79, 31.9], [-1.5, 3.78, 31.49], [-0.01, 1.91, 30.95], [-2.4, 1.09, 30.86], [-4.53, 1.94, 30.26], [-11.1, 4.52, 29.79], [-2.09, 3.07, 29.26], [-2.0, 5.55, 29.04], [-0.76, 1.06, 28.87]], "largest_force_eV_per_A": 0.032}, "run_times": ["structure search with the learned potential PET-MAD and D3 (184 atoms): 340 s on 16 vCPUs (AMD EPYC).", "r²SCAN+rVV10 potentials and edges of a bulk crystal in our DFT code (4 atoms): 7 s on 16 vCPUs (Intel Xeon).", "HSE06 band edges of a bulk crystal in our DFT code (4 atoms): 9 s on 16 vCPUs (AMD EPYC).", "r²SCAN+rVV10 relaxation of a slab in our DFT code, 3 runs (88 to 184 atoms): 136 to 564 s each on 16 vCPUs (Intel Xeon).", "r²SCAN+rVV10 single point of a slab in our DFT code (184 atoms): 321 s on 60 vCPUs (Intel Xeon).", "r²SCAN+rVV10 single point of a slab in our DFT code, 2 runs (88 to 96 atoms): 120 to 172 s each on 16 vCPUs (Intel Xeon)."]}